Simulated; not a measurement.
{"series": "Pairs of an interstitial N with a defect on a site of N in wurtzite AlN, at the charge 0", "what_changes": "the partner", "about": "These values are gathered from the members' own records, and the series may have further members that aren't given here. A pair of members is compared in the methods that have both. The methods disagree on it if two put it in opposite orders, each by more than any stated margin, and it's otherwise too close to tell if one is within that margin. Signs are counted likewise. A percentage is null where the mean size is within the margin. Agreement between methods doesn't show that they're right.", "quantities": [{"quantity": "the relaxation volume, in Å³", "methods_and_checks": ["Plane-wave PAW DFT, from supercells' stresses, with each method on its own lattice. Against measurements, and as a share of their mean size, HSE06 missed the volumes of 12 dopants in Si, Ge, GaAs and diamond by 20% on average, the pressure shifts of 16 levels in Si, Ge, GaAs and InP by 19%, and the traceless dipoles of 6 defects in Si and diamond by 26%, with every clear sign right. Most of those levels' shifts are largely the band's own. No other host was checked, and so no oxide or nitride."], "members": [{"member": "O on a site of N", "HSE06": 9.3, "DD-r²SCAN": 9.2, "r²SCAN": 9.4}, {"member": "S on a site of N", "note": "At the charge +1 the two parts aren't bonded to each other, but lie on opposite sides of one Al. At the charge 0 the two parts aren't bonded to each other, but lie on opposite sides of one Al.", "HSE06": 22.8, "DD-r²SCAN": 22.6, "r²SCAN": 23.0}], "agreement": {"margin": 0.7, "all methods": {"on_each_member's_sign": {"agree": 2, "disagree": 0}, "on_each_pair's_order": {"agree": 1, "disagree": 0}}, "DD-r²SCAN against HSE06": {"on_each_member's_sign": {"agree": 2, "disagree": 0}, "on_each_pair's_order": {"agree": 1, "disagree": 0}, "mean_difference": -0.15, "mean_absolute_difference_as_percent_of_the_mean_size": 0.9, "mean_absolute_difference_in_changes_between_members_as_percent_of_their_mean_size": 0.7}, "r²SCAN against HSE06": {"on_each_member's_sign": {"agree": 2, "disagree": 0}, "on_each_pair's_order": {"agree": 1, "disagree": 0}, "mean_difference": 0.15, "mean_absolute_difference_as_percent_of_the_mean_size": 0.9, "mean_absolute_difference_in_changes_between_members_as_percent_of_their_mean_size": 0.7}}}]}